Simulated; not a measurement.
{"title": "Diffusion of Sb through Ti₂AlC, as an interstitial", "series": ["Guests in Ti₂AlC, between the sites", "Sb in conducting carbides, between the sites"], "method": "Plane-wave PAW DFT in our DFT code, in a neutral periodic cell of the ideal crystal, of fixed size, at 0 K, with no zero-point energy or spin–orbit coupling. The learned potential PET-OMat-S 1.0 proposed starting structures, and gives none of the values. r²SCAN relaxed them with quicker settings: a 2×2×2 k-mesh, a smearing of 0.2 eV, coarser grids, larger cores for a host's late metals, and plane waves that fade out around 390 eV. r²SCAN's energies are single points at those structures, on a 6×6×5 mesh (interpolated from a coarser one) with that cutoff at 390 eV and a search for lower electronic and magnetic states, and are extrapolated from a smearing of 0.1 eV to none. PBEsol, RPBE and optB86b-vdW gave single points on the coarse mesh, with spin only where r²SCAN has moments and with those structures stretched to each one's own lattice, and take r²SCAN's correction for the mesh.", "search": "The potential found 22 forms and tried 75 paths between them. r²SCAN then made 20 relaxations, screened the saddles that could matter by single points, and made 8 climbing-image elastic bands, from bent starts. No saddle's vibrations were calculated. The search lets the guest push out a host atom that stays near, but adds no other defect to the ideal crystal. This is diffusion through the perfect lattice, while in a real film grain boundaries are often much faster.", "definitions": "The migration barrier is the highest saddle of the lowest path found on which the guest can travel without end, over the defect's lowest form. The highest saddle over the guest's own element is the solution energy plus the barrier. The guest comes from rhombohedral Sb. The host's formation energy takes its carbon from diamond. A relaxation volume is by how much the defect would swell the crystal at a fixed shape (which the bulk modulus also assumes), and directions are on the conventional cell's three axes.", "known_errors": "Interstitials' barriers in compounds haven't been checked against measurements. In tests, a final mesh 1.6 times as dense moved 9 barriers by 0.01 eV on average (0.4% of their size, and 0.03 eV at most), and 21 vacancies' formation energies by 0.03 eV on average (1.4% of their size, and 0.13 eV at most). Cells of twice the size moved 14 barriers by 0.09 eV on average (3.0% of their size, and 0.39 eV at most), and 12 vacancies' formation energies by 0.07 eV on average (2.3% of their size, and 0.29 eV at most). VASP in our DFT code's place moved 7 barriers by 0.01 eV on average (0.3% of their size, and 0.02 eV at most), and 4 vacancies' formation energies by 0.01 eV on average (0.3% of their size, and 0.02 eV at most). The search can miss a lower path or form. Of 53 routes that a test searched again, twice as hard and with other potentials, 4 ended with a saddle or a resting form over 0.1 eV lower, and 2 with one that much higher, by up to 23% of the barrier. ", "host": {"name": "Ti₂AlC", "structure": "layered MAX phase", "space_group": "P6_3/mmc (194)", "r²SCAN lattice constants, Å": [3.055, 3.055, 13.717], "r²SCAN bulk modulus, GPa": 147, "supercell": "128 sites, at least 12.22 Å from their images", "formation energy, eV per atom": {"r²SCAN": -0.83, "PBEsol": -0.77, "RPBE": -0.74, "optB86b-vdW": -0.77}, "r²SCAN mean Bader charges, e": {"Ti": 1.45, "Al": -0.82, "C": -2.07}}, "values": {"migration barrier, eV": {"r²SCAN": 1.38, "PBEsol": 1.38, "RPBE": 1.33, "optB86b-vdW": 1.39}, "solution energy, eV": {"r²SCAN": 0.03, "PBEsol": -0.09, "RPBE": 0.21, "optB86b-vdW": -0.04}, "highest saddle over the guest's own element, eV": {"r²SCAN": 1.41, "PBEsol": 1.28, "RPBE": 1.53, "optB86b-vdW": 1.35}, "directions": "That barrier is for travel within the (0 0 1) plane or any equivalent.", "migration barrier in all three dimensions (an upper bound), eV": {"r²SCAN": 9.43, "PBEsol": 9.17, "RPBE": 8.7, "optB86b-vdW": 9.01}, "agreement": "r²SCAN, PBEsol, RPBE and optB86b-vdW put the migration barrier from 1.33 to 1.39 eV, a spread of 4% of r²SCAN's value."}, "rates": {"about": "Each is log₁₀ of a rate in s⁻¹, as ν exp(−E/kT) with that functional's energy. ν is 3.1 THz, the frequency in a sine-shaped well of the limiting hop's r²SCAN height, length and mass. That leaves out the entropy and the number of equivalent hops, which can add two or more decades, and an error of 0.1 eV is 0.75 decades at 400 °C.", "one interstitial's passages over the highest saddle": {"100 °C": {"r²SCAN": -6.1, "PBEsol": -6.1, "RPBE": -5.4, "optB86b-vdW": -6.2}, "400 °C": {"r²SCAN": 2.2, "PBEsol": 2.2, "RPBE": 2.6, "optB86b-vdW": 2.1}, "800 °C": {"r²SCAN": 6.0, "PBEsol": 6.0, "RPBE": 6.3, "optB86b-vdW": 6.0}}}, "the lowest form, in r²SCAN": {"form": "The guest is on a site of Al, 0.01 Å from its centre. Empty or shared sites: Al (3.0 Å from the guest), Al (3.1 Å from the guest). An atom of Al (3.4 Å from the guest) lies off the sites, 2.38 Å from an atom of Al. An atom of Al (3.5 Å from the guest) lies off the sites, 2.39 Å from an atom of Al. An atom of Al (3.7 Å from the guest) lies off the sites, 2.38 Å from an atom of Al.", "guest's nearest atoms' distances, Å": {"Ti": [2.88, 2.88, 2.89, 2.89, 2.9, 2.9], "Al": [3.14, 3.15, 3.17, 3.19, 3.37, 3.55, 3.71]}, "guest's moment, μB": 0.0, "relaxation volume, Å³": 14.1, "atoms around the guest (x y z from it, Å)": "Ti 0.02 -1.77 2.27; Ti 0.02 -1.77 -2.27; Ti -1.54 0.89 2.27; Ti -1.54 0.89 -2.27; Ti 1.56 0.89 -2.28; Ti 1.56 0.89 2.28; Al 1.56 2.72 0.00; Al -1.54 2.74 0.00; Al -3.17 -0.03 0.00; Al 3.19 -0.01 0.00; Al -0.04 -3.37 0.00"}, "the highest saddle, in r²SCAN": {"on a hop in which": "an atom of Al moves 2.52 Å, an atom of Al moves 1.79 Å, the guest moves 1.78 Å and an atom of Al moves 1.08 Å", "guest's nearest atoms' distances, Å": {"Al": [2.55, 2.55, 2.66], "Ti": [2.8, 2.8, 2.81, 2.81, 3.12, 3.12]}, "guest's moment, μB": 0.0, "relaxation volume, Å³": 17.9, "atoms around the guest (x y z from it, Å)": "Al 2.55 0.00 0.00; Al -2.21 -1.27 0.00; Al -0.82 2.53 0.00; Ti -0.37 -1.56 2.30; Ti -0.37 -1.56 -2.30; Ti 1.20 1.16 -2.26; Ti 1.20 1.16 2.26; Ti -1.87 1.10 2.24; Ti -1.87 1.10 -2.24; Al -0.27 -3.43 0.00; C -0.34 0.24 3.42; C -0.34 0.24 -3.42"}, "path": {"about": "Energies here are r²SCAN's with the quicker settings, over form A, which is the lowest with the final ones. These hops can be repeated without end, and each round advances the guest by 3.05 Å along [1 0 0] on average.", "forms": {"A": {"energy, eV": 0.0, "form": "The guest is on a site of Al, 0.01 Å from its centre. Empty or shared sites: Al (3.0 Å from the guest), Al (3.1 Å from the guest). An atom of Al (3.4 Å from the guest) lies off the sites, 2.38 Å from an atom of Al. An atom of Al (3.5 Å from the guest) lies off the sites, 2.39 Å from an atom of Al. An atom of Al (3.7 Å from the guest) lies off the sites, 2.38 Å from an atom of Al."}, "B": {"energy, eV": 1.25, "form": "The guest lies off the sites, 1.75 Å from the nearest. Empty or shared sites: Al (1.8 Å from the guest), Al (1.8 Å from the guest), Al (1.8 Å from the guest). An atom of Al (2.6 Å from the guest) lies off the sites, 2.52 Å from an atom of Al. An atom of Al (2.6 Å from the guest) lies off the sites, 2.52 Å from an atom of Al. An atom of Al (2.6 Å from the guest) lies off the sites, 2.52 Å from an atom of Al."}}, "hops": [{"from": "B", "to": "A", "in which": "an atom of Al moves 2.52 Å, an atom of Al moves 1.79 Å, the guest moves 1.78 Å and an atom of Al moves 1.08 Å", "top, eV": 1.35}, {"from": "A", "to": "A", "in which": "an atom of Al moves 2.53 Å, an atom of Al moves 1.79 Å and an atom of Al moves 1.67 Å", "top, eV": 0.74}, {"from": "A", "to": "B", "in which": "an atom of Al moves 2.52 Å, an atom of Al moves 1.79 Å, the guest moves 1.78 Å and an atom of Al moves 1.08 Å", "top, eV": 1.35}]}, "run_times": ["r²SCAN relaxation of the perfect supercell, in our DFT code (128 atoms): 74 s on 16 vCPUs (AMD EPYC).", "r²SCAN single points at the full cutoff, on the fine mesh with a search for lower electronic states, and on the coarse mesh, in our DFT code (128 atoms): 352 s on 32 vCPUs (AMD EPYC).", "single points in PBEsol, RPBE, optB86b-vdW, in our DFT code (128 atoms): 175 s on 8 vCPUs (AMD EPYC).", "relaxations of a reference crystal or molecule in each functional, in our DFT code, 10 runs (1 to 8 atoms): 4 to 56 s each on 8 vCPUs (AMD EPYC, Intel Xeon).", "a search for forms and paths with the learned potential PET-OMat-S 1.0, which only proposes structures, 2 runs (129 atoms): 2,359 to 2,914 s each on 8 vCPUs (AMD EPYC).", "a stretch of the search for the lowest path, which is many r²SCAN relaxations and elastic bands, in our DFT code (129 atoms): 503 s on one H100.", "r²SCAN single points at the full cutoff, on the fine mesh with a search for lower electronic states, and on the coarse mesh, in our DFT code, 5 runs (129 atoms): 29 to 40 s each on one H100.", "single points in PBEsol, RPBE, optB86b-vdW, in our DFT code (129 atoms): 29 s on one H100."]}